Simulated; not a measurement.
{"series": "Pairs of a vacancy of O with a defect on a site of Zn in wurtzite ZnO, at the charge +2", "what_changes": "the partner", "about": "These values are gathered from the members' own records, and the series may have further members that aren't given here. A pair of members is compared in the methods that have both. The methods disagree on it if two put it in opposite orders, each by more than any stated margin, and it's otherwise too close to tell if one is within that margin. Signs are counted likewise. A percentage is null where the mean size is within the margin. Agreement between methods doesn't show that they're right.", "quantities": [{"quantity": "the relaxation volume with the Fermi level tied to the conduction band's edge, in Å³", "methods_and_checks": ["Plane-wave PAW DFT, from supercells' stresses, with each method on its own lattice. Against measurements, and as a share of their mean size, HSE06 missed the volumes of 12 dopants in Si, Ge, GaAs and diamond by 20% on average, the pressure shifts of 16 levels in Si, Ge, GaAs and InP by 19%, and the traceless dipoles of 6 defects in Si and diamond by 26%, with every clear sign right. Most of those levels' shifts are largely the band's own. No other host was checked, and so no oxide or nitride."], "members": [{"member": "Ag on a site of Zn", "HSE06": 22.9, "DD-r²SCAN": 21.8, "HSEsol": 21.6}, {"member": "Cu on a site of Zn", "HSE06": 18.6, "DD-r²SCAN": 17.8, "r²SCAN": 16.6, "HSEsol": 17.6}, {"member": "Sn on a site of Zn", "HSE06": 15.6, "DD-r²SCAN": 14.8, "r²SCAN": 14.0}, {"member": "a vacancy of Zn", "HSE06": 21.0, "DD-r²SCAN": 20.3, "HSEsol": 18.8}], "agreement": {"margin": 0.7, "all methods": {"on_each_member's_sign": {"agree": 4, "disagree": 0}, "on_each_pair's_order": {"agree": 6, "disagree": 0}}, "DD-r²SCAN against HSE06": {"on_each_member's_sign": {"agree": 4, "disagree": 0}, "on_each_pair's_order": {"agree": 6, "disagree": 0}, "mean_difference": -0.85, "mean_absolute_difference_as_percent_of_the_mean_size": 4.4, "mean_absolute_difference_in_changes_between_members_as_percent_of_their_mean_size": 4.9}, "HSEsol against HSE06": {"on_each_member's_sign": {"agree": 3, "disagree": 0}, "on_each_pair's_order": {"agree": 3, "disagree": 0}, "mean_difference": -1.5, "mean_absolute_difference_as_percent_of_the_mean_size": 7.2, "mean_absolute_difference_in_changes_between_members_as_percent_of_their_mean_size": 27.9}, "r²SCAN against HSE06": {"on_each_member's_sign": {"agree": 2, "disagree": 0}, "on_each_pair's_order": {"agree": 1, "disagree": 0}, "mean_difference": -1.8, "mean_absolute_difference_as_percent_of_the_mean_size": 10.5, "mean_absolute_difference_in_changes_between_members_as_percent_of_their_mean_size": 13.3}}}]}